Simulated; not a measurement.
{"formula": "Sr6AlIr2O12", "space_group": "C2/m", "property": "a calculation that gave no result", "of": {"calculation": "the electrons' response", "settings": {"functional": "hse06"}}, "method": {"name": "the electrons' response in HSE06, for the crystal as relaxed in r²SCAN", "program": "dft"}, "notes": ["The remaining notes are on the crystal's structure and ground state.", "Without a U, r²SCAN can turn an insulating oxide or halide with moments into a metal.", "The magnetic orders were compared without spin–orbit coupling, which is strong on Ir, and can change which is lowest.", "r²SCAN can give a metal moments that are too large, or that the real one lacks, and can choose the wrong order."], "caution": "The crystal's structure or ground state is in some doubt; see the notes after the results.", "structure": {"cell": {"a": 16.41, "b": 5.459, "c": 6.862, "beta": 113.42}, "sites": [["Sr", "4i", 0.1132, 0, 0.7031], ["Sr", "4i", 0.2107, 0, 0.2906], ["Sr", "4i", 0.4521, 0, 0.7124], ["Al", "2a", 0, 0, 0], ["Ir", "4i", 0.3342, 0, 1.0003], ["O", "4e", 0.25, 0.25, 0], ["O", "4i", 0.0512, 0, 0.309], ["O", "4i", 0.2813, 0, 0.6766], ["O", "4i", 0.3892, 0, 0.3226], ["O", "8j", 0.082, 0.2469, -0.0001]], "relaxed_in": "r²SCAN", "starting_structure": "a guess, made by putting other elements into another crystal's structure, and relaxing or resizing it with learned potentials"}, "ground_state": {"method": "r²SCAN", "program": "dft", "energy_above_hull_meV_per_atom": 0, "magnetic_order": "ferromagnetic", "kind_of_order_is_decided_in_this_method": false}, "notes_on_the_results": {"notes": ["The electrons, or their response, did not reach self-consistency.", "The remaining notes are on the crystal's structure and ground state.", "The magnetic order is undecided, since the lowest states are too close to rank with confidence."]}, "run_times": {"this_calculation": ["HSE06 single point (21 atoms, 32 k-points, spin-polarised): 75 s on 16 vCPUs (Intel Xeon).", "HSE06 DFPT permittivity and Born charges with their ground state, stopped by an error, 2 runs (21 atoms, 32 k-points, spin-polarised): 8.1 to 9.0 min each on 32 vCPUs (Intel Xeon).", "Together these used 9.5 vCPU-hours."]}}